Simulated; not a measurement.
{"property": "binding of a point defect to a dislocation", "host": "W", "host_structure": "bcc", "dislocation": "⟨100⟩ edge dislocation", "burgers_vector": "⟨100⟩, 3.15 Å long", "line": "⟨011⟩", "glide_plane": "{011}", "defect": "Hf in place of W", "series": ["Substitutes for W, and its vacancy, at the ⟨100⟩ edge dislocation in W, by defect", "Hf in place of W at the dislocations of W, by dislocation", "Substitutional Hf at the ⟨100⟩ edge dislocation in bcc elements, by host"], "definition": "The defect's energy in the perfect crystal less that at its best place found at the core, each over the same cell without it, so that a positive value means attraction. The defect is defined by the atoms added and removed, and may take any shape.", "cell": "A periodic cell of 588 atoms, 8.9 Å long along the line, has two straight dislocations of opposite sign. Each lies 20 Å from the nearest other, and the cell was strained to cancel its mean normal stresses across the line, which leaves shear stresses of up to 0.7 GPa. One dislocation takes the defect.", "method": "Plane-wave PAW DFT in our DFT code, at 0 K, with no vibrations or spin–orbit coupling. Every run has a cutoff of 330 eV (the middle of its fade, and below the program's default for many elements), with our DFT code's larger frozen core for W, and Gaussian smearing of 0.25 eV. PBEsol relaxed the structures, at its own lattice. The values in r²SCAN and RPBE are single points on those, scaled to each one's own volume. Each supercell's energy follows our DFT code's search for lower electronic states, magnetic ones included. The reference is a perfect supercell of 252 atoms with the same length along the line. Forces are under 0.02 eV/Å, with the atoms over 11 Å across the line from the defect held, on a 1×1×2 k-mesh that is shifted by a quarter step. Half-shifted meshes of 2×2×7 and 3×3×7 in the two cells, run from the same moments with no new search, change PBEsol's binding by +0.02 eV, which is added to each method's value. They also decide between places within 0.08 eV.", "search": "At the core the learned potential PET-MAD made 47 relaxations, from unlike sites and from random leaps. DFT relaxed 4 structures: the lowest of those and some sites picked for their strain or bonding. The perfect crystal was searched likewise, with 1 in DFT.", "known_errors": "This kind of calculation narrowly missed its check against measurements. r²SCAN gave 9 of 13 bindings within a factor of 1.5 (median error 18%), while H in Al, N in Fe, O in Ta and Ag in Al were 36 to 70% too weak. Differences between like cases had 13 of 16 signs right, but a median error of 53%, where 50% was allowed. That covers only the hosts Al, Fe, Ni, Cu, Ag, Ta and W. In a test with embedded-atom potentials, this cell bound a vacancy 3% more strongly in W and 0% more strongly in Fe than a cell over twice as wide. In 5 DFT repeats, a line at least half as long again changed the binding by 0.015 eV (3%) on average. In 11 random cases, a search twice as wide and from another seed changed none by over 0.03 eV (3%). On nine bindings in Al, Cu, Mo and W, eight of them in smaller cells, r²SCAN in VASP differed by 0.012 eV (2%) on average, and by at most 0.035 eV (9%). On 27 in Al, Nb and Ta it differed by 0.029 eV (4%) on average, and most for Fe, whose moments differed too: by 0.12 eV (14%) in Ta, and by 0.23 eV in Nb, where our DFT code found no binding. In 58 tests of r²SCAN, PBEsol and RPBE on small cells, these settings gave forces within 0.5% of those at 600 eV with the default cores.", "binding_energy_eV": {"PBEsol": 1.14, "r²SCAN": 1.22, "RPBE": 1.14}, "agreement": "All find attraction. They span 0.08 eV, or 7% of their mean size.", "by_place": {"about": "PBEsol's binding at each unlike place that it relaxed, on the relaxations' mesh, plus the finer meshes' change of the best place's binding. So the other rows can be 0.1 eV off.", "columns": ["x from the core's middle (Å)", "y", "the clean site's volume (% over the crystal's)", "nearest atoms", "binding (eV)"], "rows": [[1.1, 1.0, 24.5, "7 W at 2.60–3.08 Å", 1.14], [-0.8, 3.0, 18.6, "13 W at 2.88–3.57 Å", 0.92], [16.0, -0.6, -0.1, "14 W at 2.76–3.17 Å", -0.05, "between the dislocations"], [0.7, -1.2, -5.7, "11 W at 2.66–3.28 Å", -0.77]]}, "structures_in_PBEsol": {"about": "Of the main states. Atoms are given in Å from the guest, with z along the line, and at the core y normal to {011}. The crystal's nearest neighbours are 2.73 Å apart. A Löwdin charge depends on its basis, and suits only a comparison of the two places.", "clean_core": {"atoms_unlike_the_crystal's_by_common_neighbour_analysis_in_4.46_ang_of_line": {"other": 10}}, "at_the_core": {"ang_from_the_core's_middle": 1.5, "side": "away from the extra half-plane (stretched)", "clean_site's_Voronoi_volume_percent_over_the_crystal's": 24.5, "nearest_atoms": "7 W at 2.60–3.08 Å", "ang_off_its_site": 0.41, "host_atoms_that_moved_over_0.3_bonds": 0, "Lowdin_charge_e": 0.06, "moment_added_to_the_cell_muB": 0.0, "atoms": ["Hf 0.00 0.00 0.00", "W -0.28 -2.58 0.00", "W 1.67 2.24 0.00", "W -2.04 2.22 0.00", "W 2.08 0.12 -2.26", "W 2.08 0.12 2.26", "W -0.23 2.11 2.23", "W -0.23 2.11 -2.23", "W 2.54 -2.14 0.00", "W 1.10 -2.26 2.23", "W 1.10 -2.26 -2.23", "W -2.53 0.19 2.26", "W -2.53 0.19 -2.26", "W -1.65 -2.26 2.22", "W -1.65 -2.26 -2.22", "W 3.66 0.20 0.00", "W -3.04 -2.09 0.00"]}, "in_the_perfect_crystal": {"nearest_atoms": "14 W at 2.77–3.16 Å", "ang_off_its_site": 0.0, "host_atoms_that_moved_over_0.3_bonds": 0, "Lowdin_charge_e": -0.13, "moment_added_to_the_cell_muB": 0.0, "atoms": ["Hf 0.00 0.00 0.00", "W -1.60 0.00 -2.26", "W 1.60 0.00 -2.26", "W 1.60 0.00 2.26", "W -1.60 0.00 2.26", "W 1.60 2.26 0.00", "W -1.60 -2.26 0.00", "W 1.60 -2.26 0.00", "W -1.60 2.26 0.00", "W 0.00 2.24 -2.23", "W 0.00 -2.24 2.23", "W 0.00 2.24 2.23", "W 0.00 -2.24 -2.23", "W 3.16 0.00 0.00", "W -3.16 0.00 0.00"]}}, "run_times": ["PBEsol relaxation of the host alone in the dipole's cell, with a search for lower electronic states, in our DFT code (588 atoms): 131 s on one H200.", "a search of a defect's sites and shapes, with the learned potential PET-MAD, 2 runs (252 to 588 atoms): 49 to 121 s each on 16 vCPUs (Intel Xeon).", "PBEsol relaxation of the defect in the dipole's cell, with a search for lower electronic states, in our DFT code, 4 runs (588 atoms): 113 to 133 s each on one H100.", "PBEsol single point of the host alone in the dipole's cell, on a finer mesh, in our DFT code (588 atoms): 66 s on one H200.", "PBEsol single point of the defect in the dipole's cell, on a finer mesh, in our DFT code (588 atoms): 67 s on one H100.", "r²SCAN single point of the defect in the dipole's cell, with a search for lower electronic states, in our DFT code (588 atoms): 180 s on one H100.", "r²SCAN single point of the host alone in the dipole's cell, with a search for lower electronic states, in our DFT code (588 atoms): 182 s on one H200.", "RPBE single point of the defect in the dipole's cell, with a search for lower electronic states, in our DFT code (588 atoms): 101 s on one H100.", "RPBE single point of the host alone in the dipole's cell, with a search for lower electronic states, in our DFT code (588 atoms): 100 s on one H200.", "PBEsol relaxation of the host alone in the perfect supercell, with a search for lower electronic states, in our DFT code (252 atoms): 553 s on 16 vCPUs (AMD EPYC).", "PBEsol relaxation of the defect in the perfect supercell, with a search for lower electronic states, in our DFT code (252 atoms): 28 s on one H100.", "PBEsol single point of the host alone in the perfect supercell, on a finer mesh, in our DFT code (252 atoms): 38 s on one H200.", "PBEsol single point of the defect in the perfect supercell, on a finer mesh, in our DFT code (252 atoms): 28 s on one H100.", "r²SCAN single point of the defect in the perfect supercell, with a search for lower electronic states, in our DFT code (252 atoms): 36 s on one H100.", "r²SCAN single point of the host alone in the perfect supercell, with a search for lower electronic states, in our DFT code (252 atoms): 1,137 s on 16 vCPUs (AMD EPYC).", "RPBE single point of the defect in the perfect supercell, with a search for lower electronic states, in our DFT code (252 atoms): 23 s on one H100.", "RPBE single point of the host alone in the perfect supercell, with a search for lower electronic states, in our DFT code (252 atoms): 642 s on 16 vCPUs (AMD EPYC)."]}